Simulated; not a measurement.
{"material": "P6₃/mmc MoSe₂(0001) on F-43m CdS(110)", "family": "junctions of semiconductors and insulators", "design": {"substrate": "CdS F-43m", "film": "MoSe2", "fit": 1}, "method": "One abrupt interface between two stoichiometric slabs in vacuum, at 0 K, with the film strained to the substrate. Indices are on the axes of each space group's standard setting. Each crystal was relaxed beforehand in r²SCAN+rVV10 in VASP. The learned potential PET-MAD ranked its faces and endings, and with D3 chose the arrangement, and but for magnetic metals and some other magnets set the film's thinning and inner displacements and each slab's far face, which DFT holds as they are. r²SCAN+rVV10 in our DFT code (PAW, 480 eV, dipole correction) relaxed up to 6 Å on each side of the interface, and the same atoms of each slab alone, for up to three pairs of endings. The values are those of the pair with the highest work of separation less the cost of its two cuts, which is the potential's less what the bare slabs gain in DFT. Band edges are those of the unstrained bulk crystals in HSE06, plus any spin–orbit shift from r²SCAN in VASP, lined up by the atoms' potentials in each slab's middle, and followed to the interface along any field there.", "check_against_measurements": {"summary": "The valence offsets were compared with published measurements on 103 pairs, whatever face was measured, and the conduction offsets on 40, many of them derived from measured gaps. They were 0.91 and 0.93 eV off (root mean square). Half of the valence offsets were within 0.38 eV, but 19 missed by over 1 eV, and the worst by 3.9 eV. Sorted afterwards, those with a face that is said to be made neutral by a partly filled plane, or with a warning of a field, did no better than predicting no change, and those with a gap of over 6 eV were about 1.2 eV off. The work and the dipole are unchecked. About a fifth of the library was added after this comparison: most of its magnets, ordered alloys and semimetals, every crystal of over 24 atoms, and those with Pr, Nd or a noble gas.", "properties": {"valence offset": {"bar": "missed, with a mean error in a change of 0.92 eV, against a bar of 0.35 and 1.76 for predicting no change", "least_change_taken_as_resolved": "0.95 eV"}, "conduction offset": {"bar": "missed, with a mean error in a change of 0.70 eV, against a bar of 0.35 and 1.42 for predicting no change", "least_change_taken_as_resolved": "0.95 eV"}}}, "known_limit": "Our DFT code often warns that a k-mesh, which is shifted off Γ, lacks the crystal's symmetry. For 107 bulk crystals with that warning, the HSE06 gaps were within 0.1 eV of VASP's. Its effect on the slabs is untested.", "warnings": ["Nothing tests how far the two crystals would react in time, or whether this interface could be grown. Other faces, endings or oxygen contents can give very different values."], "substrate": {"formula": "CdS", "space_group": "F-43m", "lattice_lengths_A": [5.862, 5.862, 5.862], "face": "(110)", "cells_in_the_ending": 1, "outer_planes_before_relaxing": "CdS, CdS at 2.1 Å", "on_the_relaxed_bare_face": "each element's outermost atom lies at a depth of 0.0 Å for S and 0.7 Å for Cd", "hse06_gap_eV": 2.11, "r2scan_rvv10_gap_without_spin_orbit_coupling_eV": 1.5, "spin_orbit_coupling_included": true, "bare_ionisation_energy_eV": 6.69, "bare_electron_affinity_eV": 4.58}, "film": {"formula": "MoSe2", "space_group": "P6_3/mmc", "lattice_lengths_A": [3.31, 3.31, 13.126], "face": "(0001)", "cells_in_the_ending": 1, "outer_planes_before_relaxing": "Se, Mo at 1.7 Å", "on_the_relaxed_bare_face": "each element's outermost atom lies at a depth of 0.0 Å for Se and 1.6 Å for Mo", "note": "The lattice lengths are the unstrained crystal's, and the bare levels the strained film's.", "hse06_gap_eV": 1.4, "r2scan_rvv10_gap_without_spin_orbit_coupling_eV": 1.0, "spin_orbit_coupling_included": true, "bare_ionisation_energy_eV": 5.45, "bare_electron_affinity_eV": 4.05}, "fit": "10 cells of MoSe₂(0001) on 4 of CdS(110), with [1-100] along [001], in 97.2 Å² and 208 atoms; the film is strained by +2.2% and +0.2% in the plane and −0.4% along its normal", "values": {"valence_offset_eV": 1.02, "conduction_offset_eV": 0.31, "work_of_separation_J_per_m2": 0.27, "shortest_distance_across_A": 3.39, "interface_dipole_eV": -0.23, "alignment": "staggered (type II), with the lower conduction edge in CdS and the higher valence edge in MoSe₂"}, "standard_errors": {}, "definitions": {"valence_offset_eV": "The film's valence edge less the substrate's.", "conduction_offset_eV": "The film's conduction edge less the substrate's.", "work_of_separation_J_per_m2": "The energy to part the interface into two relaxed slabs, with the film still strained.", "shortest_distance_across_A": "The shortest distance between an atom of the substrate and one of the film.", "interface_dipole_eV": "How far joining raises the film's levels against the substrate's, from where a common vacuum level puts them."}, "search": ["the learned potential PET-MAD, with D3's dispersion, relaxed 32 placings, and has a work of separation of 0.29 J/m² for this one", "CdS ends, before relaxing and in one cell of its face, in CdS, CdS at 2.1 Å", "MoSe₂ ends, before relaxing and in one cell of its face, in Se, Mo at 1.7 Å"], "other_endings": [], "bonding": "shortest distance across 3.39 Å (Se–S, the film's atom first); contacts within 1.17 times their covalent radii and 0.7 Å of both atoms' shortest: none", "structure": {"cell_A": [[0.0, 5.862, 0.0], [-16.58, 0.0, 0.0], [0.0, 0.0, 60.48]], "symbols": "Cd S Cd S Cd S Cd S Cd S Cd S Cd S Cd S Cd S Cd S Cd S Cd S Cd S Cd S Cd S Cd S Cd S Cd S Cd S Cd S Cd S Cd S Cd S Cd S Cd S Cd S Cd S Cd S Cd S Cd S Cd S Cd S Cd S Cd S Cd S Cd S Cd S Cd S Cd S Cd S Cd S Cd S Cd S Cd S Se Mo Se Se Mo Se Se Mo Se Se Mo Se Se Mo Se Se Mo Se Se Mo Se Se Mo Se Se Mo Se Se Mo Se Se Mo Se Se Mo Se Se Mo Se Se Mo Se Se Mo Se Se Mo Se Se Mo Se Se Mo Se Se Mo Se Se Mo Se Se Mo Se Se Mo Se Se Mo Se Se Mo Se Se Mo Se Se Mo Se Se Mo Se Se Mo Se Se Mo Se Se Mo Se Se Mo Se Se Mo Se Se Mo Se Se Mo Se Se Mo Se Se Mo Se Se Mo Se Se Mo Se Se Mo Se Se Mo Se", "substrate_atoms": 88, "positions_from_the_learned_potential_A": [[-12.43, 0.44, 7.47], [-10.36, 1.59, 6.82], [-10.36, 2.96, 8.92], [-12.43, 4.42, 9.09], [-12.43, 0.05, 11.16], [-10.36, 1.51, 11.06], [-10.36, 2.93, 13.17], [-12.44, 4.4, 13.17], [-12.44, 0.0, 15.24], [-10.36, 1.47, 15.24], [-10.36, 2.93, 17.31], [-12.44, 4.4, 17.31], [-12.44, 0.0, 19.38], [-10.36, 1.47, 19.38], [-10.36, 2.93, 21.46], [-12.44, 4.4, 21.46], [-12.44, 0.04, 23.48], [-10.36, 1.5, 23.55], [-10.37, 2.96, 25.65], [-12.44, 4.42, 25.56], [-12.45, 0.4, 27.22], [-10.38, 1.6, 27.75], [-8.28, 0.44, 7.47], [-6.21, 1.59, 6.82], [-6.21, 2.96, 8.92], [-8.28, 4.42, 9.09], [-8.29, 0.05, 11.16], [-6.21, 1.51, 11.06], [-6.22, 2.93, 13.17], [-8.29, 4.4, 13.17], [-8.29, 0.0, 15.24], [-6.22, 1.47, 15.24], [-6.22, 2.93, 17.31], [-8.29, 4.4, 17.31], [-8.29, 0.0, 19.38], [-6.22, 1.47, 19.38], [-6.22, 2.93, 21.46], [-8.29, 4.4, 21.46], [-8.29, 0.03, 23.48], [-6.22, 1.49, 23.54], [-6.22, 2.94, 25.66], [-8.29, 4.41, 25.55], [-8.32, 0.37, 27.23], [-6.23, 1.57, 27.75], [-4.14, 0.44, 7.47], [-2.06, 1.59, 6.82], [-2.07, 2.96, 8.92], [-4.14, 4.42, 9.09], [-4.14, 0.05, 11.16], [-2.07, 1.51, 11.06], [-2.07, 2.93, 13.17], [-4.15, 4.4, 13.17], [-4.15, 0.0, 15.24], [-2.07, 1.47, 15.24], [-2.07, 2.93, 17.31], [-4.15, 4.4, 17.31], [-4.15, 0.0, 19.38], [-2.07, 1.47, 19.38], [-2.07, 2.93, 21.46], [-4.15, 4.4, 21.46], [-4.15, 0.03, 23.49], [-2.08, 1.49, 23.54], [-2.09, 2.94, 25.66], [-4.15, 4.41, 25.56], [-4.16, 0.34, 27.28], [-2.08, 1.56, 27.74], [-16.57, 0.44, 7.47], [-14.5, 1.59, 6.82], [-14.5, 2.96, 8.92], [-16.57, 4.42, 9.09], [-16.58, 0.05, 11.16], [-14.5, 1.51, 11.06], [-14.51, 2.93, 13.17], [0.0, 4.4, 13.17], [0.0, 0.0, 15.24], [-14.51, 1.47, 15.24], [-14.51, 2.93, 17.31], [0.0, 4.4, 17.31], [0.0, 0.0, 19.38], [-14.51, 1.47, 19.38], [-14.51, 2.93, 21.46], [0.0, 4.4, 21.46], [-0.0, 0.03, 23.48], [-14.51, 1.49, 23.55], [-14.52, 2.96, 25.65], [-0.02, 4.41, 25.55], [-16.57, 0.37, 27.23], [-14.52, 1.61, 27.75], [-12.41, 4.92, 53.66], [-10.75, 0.04, 52.01], [-12.41, 4.92, 50.38], [-10.76, 0.06, 47.12], [-12.41, 4.94, 45.47], [-10.76, 0.06, 43.82], [-12.42, 4.94, 40.58], [-10.76, 0.06, 38.93], [-12.42, 4.94, 37.29], [-10.76, 0.09, 34.06], [-12.41, 4.96, 32.43], [-10.76, 0.08, 30.79], [-15.73, 4.92, 53.66], [-14.07, 0.04, 52.01], [-15.73, 4.92, 50.38], [-14.07, 0.06, 47.12], [-15.73, 4.94, 45.47], [-14.07, 0.06, 43.82], [-15.73, 4.94, 40.58], [-14.07, 0.06, 38.93], [-15.73, 4.94, 37.29], [-14.07, 0.1, 34.06], [-15.73, 4.97, 32.42], [-14.06, 0.08, 30.79], [-14.07, 1.99, 53.66], [-12.41, 2.98, 52.01], [-14.07, 1.99, 50.38], [-12.41, 2.99, 47.12], [-14.07, 2.01, 45.47], [-12.41, 2.99, 43.82], [-14.07, 2.01, 40.58], [-12.42, 2.99, 38.93], [-14.07, 2.01, 37.29], [-12.42, 3.01, 34.05], [-14.07, 2.04, 32.41], [-12.41, 3.02, 30.76], [-2.46, 4.92, 53.66], [-0.8, 0.04, 52.01], [-2.46, 4.92, 50.38], [-0.81, 0.06, 47.12], [-2.47, 4.94, 45.47], [-0.81, 0.06, 43.82], [-2.47, 4.94, 40.58], [-0.81, 0.06, 38.93], [-2.47, 4.94, 37.29], [-0.81, 0.1, 34.05], [-2.47, 4.99, 32.41], [-0.79, 0.09, 30.77], [-0.8, 1.99, 53.66], [-15.73, 2.98, 52.01], [-0.81, 1.99, 50.38], [-15.73, 2.99, 47.12], [-0.81, 2.01, 45.47], [-15.73, 2.99, 43.82], [-0.81, 2.01, 40.58], [-15.73, 2.99, 38.93], [-0.81, 2.01, 37.29], [-15.73, 3.02, 34.05], [-0.81, 2.05, 32.4], [-15.73, 3.03, 30.76], [-5.78, 4.92, 53.66], [-4.12, 0.04, 52.01], [-5.78, 4.92, 50.38], [-4.12, 0.06, 47.12], [-5.78, 4.94, 45.47], [-4.12, 0.06, 43.82], [-5.78, 4.94, 40.58], [-4.12, 0.06, 38.93], [-5.78, 4.94, 37.29], [-4.12, 0.11, 34.04], [-5.78, 4.99, 32.41], [-4.13, 0.1, 30.75], [-4.12, 1.99, 53.66], [-2.46, 2.98, 52.01], [-4.12, 1.99, 50.38], [-2.47, 2.99, 47.12], [-4.12, 2.01, 45.47], [-2.47, 2.99, 43.82], [-4.12, 2.01, 40.58], [-2.47, 2.99, 38.93], [-4.12, 2.01, 37.29], [-2.47, 3.04, 34.04], [-4.12, 2.06, 32.4], [-2.47, 3.05, 30.77], [-9.09, 4.92, 53.66], [-7.44, 0.04, 52.01], [-9.1, 4.92, 50.38], [-7.44, 0.06, 47.12], [-9.1, 4.94, 45.47], [-7.44, 0.06, 43.82], [-9.1, 4.94, 40.58], [-7.44, 0.06, 38.93], [-9.1, 4.94, 37.29], [-7.44, 0.1, 34.05], [-9.1, 4.97, 32.42], [-7.46, 0.09, 30.77], [-7.44, 1.99, 53.66], [-5.78, 2.98, 52.01], [-7.44, 1.99, 50.38], [-5.78, 2.99, 47.12], [-7.44, 2.01, 45.47], [-5.78, 2.99, 43.82], [-7.44, 2.01, 40.58], [-5.78, 2.99, 38.93], [-7.44, 2.01, 37.29], [-5.78, 3.04, 34.04], [-7.44, 2.05, 32.4], [-5.78, 3.05, 30.77], [-10.75, 1.99, 53.66], [-9.1, 2.98, 52.01], [-10.75, 1.99, 50.38], [-9.1, 2.99, 47.12], [-10.76, 2.01, 45.47], [-9.1, 2.99, 43.82], [-10.76, 2.01, 40.58], [-9.1, 2.99, 38.93], [-10.76, 2.01, 37.29], [-9.1, 3.02, 34.05], [-10.76, 2.04, 32.41], [-9.1, 3.03, 30.77]], "relaxed_positions_A": [[-12.43, 0.44, 7.47], [-10.36, 1.59, 6.82], [-10.36, 2.96, 8.92], [-12.43, 4.42, 9.09], [-12.43, 0.05, 11.16], [-10.36, 1.51, 11.06], [-10.36, 2.93, 13.17], [-12.44, 4.4, 13.17], [-12.44, 0.0, 15.24], [-10.36, 1.47, 15.24], [-10.36, 2.93, 17.31], [-12.44, 4.4, 17.31], [-12.44, 0.0, 19.38], [-10.36, 1.47, 19.38], [-10.36, 2.93, 21.46], [-12.44, 4.4, 21.46], [-12.44, 0.03, 23.48], [-10.36, 1.49, 23.54], [-10.36, 2.96, 25.64], [-12.44, 4.41, 25.55], [-12.44, 0.39, 27.22], [-10.38, 1.61, 27.75], [-8.28, 0.44, 7.47], [-6.21, 1.59, 6.82], [-6.21, 2.96, 8.92], [-8.28, 4.42, 9.09], [-8.29, 0.05, 11.16], [-6.21, 1.51, 11.06], [-6.22, 2.93, 13.17], [-8.29, 4.4, 13.17], [-8.29, 0.0, 15.24], [-6.22, 1.47, 15.24], [-6.22, 2.93, 17.31], [-8.29, 4.4, 17.31], [-8.29, 0.0, 19.38], [-6.22, 1.47, 19.38], [-6.22, 2.93, 21.46], [-8.29, 4.4, 21.46], [-8.29, 0.03, 23.49], [-6.22, 1.49, 23.54], [-6.21, 2.94, 25.65], [-8.29, 4.41, 25.56], [-8.31, 0.36, 27.26], [-6.23, 1.57, 27.75], [-4.14, 0.44, 7.47], [-2.06, 1.59, 6.82], [-2.07, 2.96, 8.92], [-4.14, 4.42, 9.09], [-4.14, 0.05, 11.16], [-2.07, 1.51, 11.06], [-2.07, 2.93, 13.17], [-4.15, 4.4, 13.17], [-4.15, 0.0, 15.24], [-2.07, 1.47, 15.24], [-2.07, 2.93, 17.31], [-4.15, 4.4, 17.31], [-4.15, 0.0, 19.38], [-2.07, 1.47, 19.38], [-2.07, 2.93, 21.46], [-4.15, 4.4, 21.46], [-4.15, 0.02, 23.5], [-2.08, 1.49, 23.54], [-2.09, 2.94, 25.65], [-4.15, 4.41, 25.58], [-4.15, 0.33, 27.32], [-2.07, 1.57, 27.75], [-16.57, 0.44, 7.47], [-14.5, 1.59, 6.82], [-14.5, 2.96, 8.92], [-16.57, 4.42, 9.09], [-16.58, 0.05, 11.16], [-14.5, 1.51, 11.06], [-14.51, 2.93, 13.17], [0.0, 4.4, 13.17], [0.0, 0.0, 15.24], [-14.51, 1.47, 15.24], [-14.51, 2.93, 17.31], [0.0, 4.4, 17.31], [0.0, 0.0, 19.38], [-14.51, 1.47, 19.38], [-14.51, 2.93, 21.46], [0.0, 4.4, 21.46], [-0.01, 0.03, 23.49], [-14.51, 1.49, 23.54], [-14.52, 2.96, 25.64], [-0.01, 4.41, 25.56], [-16.57, 0.36, 27.27], [-14.51, 1.61, 27.75], [-12.41, 4.95, 53.63], [-10.75, 0.07, 51.99], [-12.41, 4.95, 50.35], [-10.76, 0.09, 47.09], [-12.41, 4.96, 45.44], [-10.76, 0.09, 43.8], [-12.42, 4.96, 40.55], [-10.76, 0.08, 38.91], [-12.42, 4.96, 37.26], [-10.76, 0.09, 34.07], [-12.42, 4.95, 32.44], [-10.77, 0.07, 30.8], [-15.73, 4.95, 53.63], [-14.07, 0.07, 51.99], [-15.73, 4.95, 50.35], [-14.07, 0.09, 47.09], [-15.73, 4.96, 45.44], [-14.07, 0.09, 43.8], [-15.73, 4.96, 40.55], [-14.07, 0.08, 38.91], [-15.73, 4.96, 37.26], [-14.08, 0.09, 34.07], [-15.73, 4.97, 32.43], [-14.06, 0.07, 30.8], [-14.07, 2.02, 53.63], [-12.41, 3.0, 51.99], [-14.07, 2.01, 50.35], [-12.41, 3.02, 47.09], [-14.07, 2.03, 45.44], [-12.41, 3.02, 43.8], [-14.07, 2.03, 40.55], [-12.42, 3.01, 38.91], [-14.07, 2.03, 37.26], [-12.42, 3.0, 34.07], [-14.07, 2.03, 32.42], [-12.42, 3.02, 30.77], [-2.46, 4.95, 53.63], [-0.8, 0.07, 51.99], [-2.46, 4.95, 50.35], [-0.81, 0.09, 47.09], [-2.47, 4.96, 45.44], [-0.81, 0.09, 43.8], [-2.47, 4.96, 40.55], [-0.81, 0.08, 38.91], [-2.47, 4.96, 37.26], [-0.81, 0.1, 34.05], [-2.47, 4.98, 32.41], [-0.79, 0.09, 30.77], [-0.8, 2.02, 53.63], [-15.73, 3.0, 51.99], [-0.81, 2.01, 50.35], [-15.73, 3.02, 47.09], [-0.81, 2.03, 45.44], [-15.73, 3.02, 43.8], [-0.81, 2.03, 40.55], [-15.73, 3.01, 38.91], [-0.81, 2.03, 37.26], [-15.74, 3.02, 34.06], [-0.81, 2.05, 32.4], [-15.73, 3.03, 30.77], [-5.78, 4.95, 53.63], [-4.12, 0.07, 51.99], [-5.78, 4.95, 50.35], [-4.12, 0.09, 47.09], [-5.78, 4.96, 45.44], [-4.12, 0.09, 43.8], [-5.78, 4.96, 40.55], [-4.12, 0.08, 38.91], [-5.78, 4.96, 37.26], [-4.13, 0.11, 34.04], [-5.79, 4.98, 32.41], [-4.13, 0.1, 30.76], [-4.12, 2.02, 53.63], [-2.46, 3.0, 51.99], [-4.12, 2.01, 50.35], [-2.47, 3.02, 47.09], [-4.12, 2.03, 45.44], [-2.47, 3.02, 43.8], [-4.12, 2.03, 40.55], [-2.47, 3.01, 38.91], [-4.12, 2.03, 37.26], [-2.47, 3.04, 34.05], [-4.13, 2.06, 32.4], [-2.47, 3.05, 30.77], [-9.09, 4.95, 53.63], [-7.44, 0.07, 51.99], [-9.1, 4.95, 50.35], [-7.44, 0.09, 47.09], [-9.1, 4.96, 45.44], [-7.44, 0.09, 43.8], [-9.1, 4.96, 40.55], [-7.44, 0.08, 38.91], [-9.1, 4.96, 37.26], [-7.44, 0.1, 34.06], [-9.1, 4.96, 32.43], [-7.46, 0.09, 30.77], [-7.44, 2.02, 53.63], [-5.78, 3.0, 51.99], [-7.44, 2.01, 50.35], [-5.78, 3.02, 47.09], [-7.44, 2.03, 45.44], [-5.78, 3.02, 43.8], [-7.44, 2.03, 40.55], [-5.78, 3.01, 38.91], [-7.44, 2.03, 37.26], [-5.78, 3.04, 34.05], [-7.44, 2.05, 32.41], [-5.79, 3.05, 30.77], [-10.75, 2.02, 53.63], [-9.1, 3.0, 51.99], [-10.75, 2.01, 50.35], [-9.1, 3.02, 47.09], [-10.76, 2.03, 45.44], [-9.1, 3.02, 43.8], [-10.76, 2.03, 40.55], [-9.1, 3.01, 38.91], [-10.76, 2.03, 37.26], [-9.1, 3.02, 34.06], [-10.76, 2.03, 32.42], [-9.1, 3.03, 30.77]], "largest_force_eV_per_A": 0.013}, "run_times": ["structure search with the learned potential PET-MAD and D3 (208 atoms): 255 s on 16 vCPUs (AMD EPYC).", "r²SCAN+rVV10 potentials and edges of a bulk crystal in our DFT code, 2 runs (2 to 6 atoms): 5 to 13 s each on 16 vCPUs (AMD EPYC, Intel Xeon).", "HSE06 band edges of a bulk crystal in our DFT code, 2 runs (2 to 6 atoms): 7 to 9 s each on 16 vCPUs (AMD EPYC, Intel Xeon).", "r²SCAN+rVV10 relaxation of a slab in our DFT code, 3 runs (88 to 208 atoms): 56 to 773 s each on 16 vCPUs (AMD EPYC, Intel Xeon).", "r²SCAN+rVV10 single point of a slab in our DFT code, 3 runs (88 to 208 atoms): 61 to 654 s each on 16 vCPUs (AMD EPYC, Intel Xeon)."]}